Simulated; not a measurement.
{"property": "nucleation of a metal on a surface: a small cluster, flat against heaped", "metal": "Rh", "atoms": 6, "substrate": "monolayer WS₂", "series": ["Rh clusters on monolayer WS₂, by the number of atoms", "Clusters of 6 atoms on monolayer WS₂, by the metal", "Clusters of 6 Rh atoms, by the substrate"], "slab": "It's one free-standing layer. Its cell has 48 atoms.", "method": "Plane-wave PAW DFT, with a dipole correction, a 2×2 k-mesh and 0.03 eV of Gaussian smearing, from which the energies are extrapolated to none. r²SCAN+rVV10 (cutoff 450 eV) chose the structures. PBEsol (420 eV) and rev-vdW-DF2 (420 eV) relaxed those again wherever they give a value, with no wider search. Each of these has its own lattice constant. HSE06+D3(BJ) (420 eV) gives single points on r²SCAN+rVV10's structures. In the DFT code each final energy had a search for lower electronic states with collinear spins, which doesn't try every magnetic order. There is no spin–orbit, zero-point or thermal term, and no vibrations were calculated. The free atom is in each method's lowest state, which needn't be the real atom's.", "search": "The learned potentials PET-MAD-S v1.6.0 and PET-OMat-S v1.0.0 (with D3) and a third one relaxed 530 random, grown and altered starts, and any that split or came within 4.3 Å of its periodic image was dropped. r²SCAN+rVV10 at 450 eV on a 1×1 k-mesh shifted off Γ began to relax 21 of their low structures, and went on with 4, of which 2 had the full settings. A potential also chose some of the relaxations' steps, but every structure here ends on DFT's own forces (at most 0.06 eV/Å, or 0.08 in the other relaxed methods).", "definitions": "A cluster is heaped if an atom sits on top of others, or stands over 1.2 Å above one and clearly further from the slab, so an upright one counts. Any other is called flat, and can be tilted, puckered or even three-dimensional. Either may be a saddle. One under which a bond of the slab has parted counts apart, as reacted. Reactions, alloying and defects weren't searched for. But for their difference, the energies are of the lower of flat and heaped, and a positive binding is a gain.", "known_errors": "This method missed our own marks against measurements. In r²SCAN+rVV10, dimers' binding on metals had a median error of 47% (0.09 eV; always guessing the measured median gives 34%), too strong in 6 of 14, with the right sign in 10 of 11 changes over 0.1 eV. Lone atoms' binding, nearly all on metals, had a median error of 26% (0.53 eV; always guessing the measured median gives 15%), too strong in 21 of 26, with the right sign in 48 of 62 changes over 0.1 eV. Whether the flat cluster of six is the lower gave the observed wetting in 50 of 59 pairs, and wrongly said 'wets' in 9 and 'does not wet' in 0, while guessing that metals alone are wetted gets 50. No nitride, silica or passivated face was among these. A search of twice the effort from another seed, on 25 random pairs of this sort, ended over 0.1 eV lower for 8 of 129 structures and as much higher for 1 (by at most 1.2 eV, or 11% of that one's binding against free atoms). It found 6 forms that the first hadn't, and missed 3. With a denser mesh (and a metal one layer thicker) or a wider sheet, the binding per atom of 12 clusters of four against free atoms moved by at most 0.09 eV (2%). Heaped less flat moved by at most 0.11 eV (10% of its mean size), but for one case whose new search missed the lowest heap, by 2.0 eV.", "doubts": ["Some of these results are doubtful; see the notes after them."], "note": "Its flat form's atoms differ in height by 0.9 Å, so that form isn't a level layer.", "energies_eV": {"heaped less flat, for the whole cluster (positive if flat is lower)": {"r²SCAN+rVV10": -0.71, "PBEsol": -0.49, "rev-vdW-DF2": -0.79, "HSE06+D3(BJ)": -0.5}, "binding per atom, against lone adatoms": {"r²SCAN+rVV10": 1.01, "PBEsol": 1.0, "rev-vdW-DF2": 1.06, "HSE06+D3(BJ)": 0.78}, "binding of the last atom, against a lone adatom": {"r²SCAN+rVV10": 1.71, "PBEsol": 1.63, "rev-vdW-DF2": 1.69}, "energy per atom over the bulk metal": {"r²SCAN+rVV10": 2.1, "PBEsol": 2.11, "rev-vdW-DF2": 2.06}, "binding per atom, against free atoms": {"r²SCAN+rVV10": 3.68, "PBEsol": 4.57, "rev-vdW-DF2": 4.05, "HSE06+D3(BJ)": 3.24}, "binding against two clusters, of 4 and 2 atoms": {"r²SCAN+rVV10": 2.17, "PBEsol": 2.13, "rev-vdW-DF2": 2.47, "HSE06+D3(BJ)": 1.59}, "binding against two clusters, of 3 and 3 atoms": {"r²SCAN+rVV10": 2.78, "PBEsol": 2.32, "rev-vdW-DF2": 3.0}}, "agreement_on_the_sign": {"heaped less flat, for the whole cluster (positive if flat is lower)": "all 4 methods agree", "binding per atom, against lone adatoms": "all 4 methods agree"}, "structures_in_r²SCAN+rVV10": {"surface_cell_ang": [[12.68, 0.0], [6.34, 10.98]], "flat": {"shape": "three-dimensional", "raised_atoms": 0, "distances_between_neighbours_ang": [2.49, 2.49, 2.49, 2.68, 2.68, 2.68, 2.78, 2.78, 2.78], "each_atom's_nearest_in_the_slab_ang": ["S 2.23", "S 2.23", "S 2.23", "S 2.20, S 2.26, S 2.36", "S 2.20, S 2.26, S 2.36", "S 2.20, S 2.26, S 2.36"], "heights_over_the_clean_slab's_highest_atom_but_H_ang": [2.09, 2.09, 2.09, 1.23, 1.23, 1.23], "largest_move_of_a_slab_atom_but_H_ang": 0.14, "bader_charge_e": 0.55, "atoms'_Hirshfeld_moments_muB": [0.8, 0.8, 0.8, 0.3, 0.3, 0.3], "moment_of_the_cell_muB": 4.0, "highest_filled_and_lowest_empty_level_on_the_mesh_from_the_vacuum_eV": [-4.66, -4.38], "binding_within_the_cluster_lifted_off_and_frozen_eV": 13.27, "binding_of_that_frozen_cluster_to_the_slab_eV": 8.11, "distance_to_its_periodic_image_ang": 8.3, "atoms_from_its_middle_ang": ["Rh 0.68 1.27 0.43", "Rh 0.76 -1.23 0.43", "Rh -1.44 -0.04 0.43", "Rh -1.47 2.61 -0.43", "Rh -1.52 -2.58 -0.43", "Rh 2.99 -0.03 -0.43"], "nearest_slab_atoms_ang": ["S -1.62 0.78 -1.64", "S 1.49 1.01 -1.64", "S 0.13 -1.80 -1.64", "S -3.27 -1.81 -1.63", "S 0.07 3.74 -1.63", "S 3.20 -1.93 -1.63", "S -3.21 3.68 -1.62", "S 4.79 0.94 -1.62", "S -1.58 -4.62 -1.62", "W -1.58 2.75 -3.21", "W -1.59 -2.74 -3.21", "W 3.17 -0.01 -3.21"]}, "heaped": {"shape": "three-dimensional", "raised_atoms": 3, "distances_between_neighbours_ang": [2.46, 2.47, 2.54, 2.54, 2.57, 2.57, 2.58, 2.58, 2.58, 3.09, 3.12, 3.13], "each_atom's_nearest_in_the_slab_ang": ["S 2.22, S 2.30, S 2.31", "S 2.21, S 2.30, S 2.31", "S 2.22, S 2.30, S 2.30", "S 3.56", "S 3.56", "S 3.58"], "heights_over_the_clean_slab's_highest_atom_but_H_ang": [1.28, 1.28, 1.28, 3.2, 3.22, 3.31], "largest_move_of_a_slab_atom_but_H_ang": 0.12, "bader_charge_e": 0.47, "atoms'_Hirshfeld_moments_muB": [0.1, 0.1, 0.1, 1.1, 1.1, 1.4], "moment_of_the_cell_muB": 4.0, "highest_filled_and_lowest_empty_level_on_the_mesh_from_the_vacuum_eV": [-4.33, -4.0], "binding_within_the_cluster_lifted_off_and_frozen_eV": 15.5, "binding_of_that_frozen_cluster_to_the_slab_eV": 6.59, "distance_to_its_periodic_image_ang": 9.6, "atoms_from_its_middle_ang": ["Rh 1.59 -0.86 -0.98", "Rh 0.04 1.81 -0.98", "Rh -1.53 -0.88 -0.98", "Rh 0.00 -1.49 0.94", "Rh -1.28 0.74 0.95", "Rh 1.18 0.68 1.05"], "nearest_slab_atoms_ang": ["S 0.03 0.02 -2.28", "S -3.24 0.06 -2.22", "S -1.57 -2.82 -2.21", "S 3.30 0.06 -2.22", "S 1.70 2.83 -2.21", "S 1.64 -2.82 -2.20", "S -1.63 2.83 -2.20", "W 0.03 1.89 -3.79", "W 1.65 -0.91 -3.79", "W -1.59 -0.91 -3.79"]}}, "states_in_HSE06+D3(BJ)": {"flat": {"moment_of_the_cell_muB": 6.0, "highest_filled_and_lowest_empty_level_on_the_mesh_from_the_vacuum_eV": [-4.62, -3.96]}, "heaped": {"moment_of_the_cell_muB": 4.0, "highest_filled_and_lowest_empty_level_on_the_mesh_from_the_vacuum_eV": [-4.66, -3.65]}, "clean slab": {"band_edges_from_the_vacuum_on_a_3x3_mesh_through_Gamma_eV": [-6.12, -3.79]}, "D3's_part_of_heaped_less_flat_which_can_jump_with_coordination_eV": 0.52}, "lone_adatom": {"binding_against_the_free_atom_eV": {"r²SCAN+rVV10": 2.67, "PBEsol": 3.57, "rev-vdW-DF2": 2.99, "HSE06+D3(BJ)": 2.47}, "in_r²SCAN+rVV10": {"each_atom's_nearest_in_the_slab_ang": ["S 2.25, S 2.25, S 2.27"], "heights_over_the_clean_slab's_highest_atom_but_H_ang": [1.22], "largest_move_of_a_slab_atom_but_H_ang": 0.14, "bader_charge_e": 0.25, "atoms'_Hirshfeld_moments_muB": [0.7], "moment_of_the_cell_muB": 1.0, "highest_filled_and_lowest_empty_level_on_the_mesh_from_the_vacuum_eV": [-5.06, -4.7]}}, "free_atom's_unpaired_electrons": {"r²SCAN+rVV10": 3.0, "PBEsol": 3.0, "rev-vdW-DF2": 3.0, "HSE06+D3(BJ)": 3.0}, "bulk_metal_cohesive_energy_eV": {"r²SCAN+rVV10": 5.79, "PBEsol": 6.68, "rev-vdW-DF2": 6.11}, "clean_slab_in_r²SCAN+rVV10": {"band_edges_from_the_vacuum_on_a_3x3_mesh_through_Gamma_eV": [-5.95, -3.98]}, "other_runs": "Those of the lone adatom, the clean slab and the other references are in this pair's record of two atoms, and each smaller cluster's in its own.", "notes_on_the_results": {"doubts": ["The program questioned the state or energy of the flat cluster in PBEsol (unconfirmed_state) and the flat cluster in rev-vdW-DF2 (unconfirmed_state)."]}, "run_times": ["relaxations with a learned potential, and not DFT, 5 runs (54 atoms): 1 to 22 s each on one shared H100.", "search for a cluster's structures on the learned potential PET-MAD-S v1.6.0 (54 atoms): 232 s on 8 vCPUs (AMD EPYC).", "search for a cluster's structures on the learned potential PET-OMat-S v1.0.0 (54 atoms): 130 s on 8 vCPUs (AMD EPYC).", "r²SCAN+rVV10 points of a first look at a cluster, in the DFT code, 9 runs (54 atoms): 90 to 289 s each on 8 vCPUs (AMD EPYC, Intel Xeon).", "r²SCAN+rVV10 points of a first look at a cluster (first steps chosen on PET-OMat-S v1.0.0, corrected to them), in the DFT code, 8 runs (54 atoms): 96 to 466 s each on 8 vCPUs (AMD EPYC, Intel Xeon).", "r²SCAN+rVV10 points of a first look at a cluster (first steps chosen on PET-MAD-S v1.6.0, corrected to them), in the DFT code, 4 runs (54 atoms): 99 to 254 s each on 8 vCPUs (AMD EPYC, Intel Xeon).", "r²SCAN+rVV10 points that relax a cluster, in the DFT code, 2 runs (54 atoms): 78 to 90 s each on 8 vCPUs (AMD EPYC).", "r²SCAN+rVV10 points that relax a cluster (first steps chosen on PET-OMat-S v1.0.0, corrected to them), in the DFT code (54 atoms): 154 s on 8 vCPUs (AMD EPYC).", "r²SCAN+rVV10 points that relax a cluster (first steps chosen on PET-MAD-S v1.6.0, corrected to them), in the DFT code (54 atoms): 203 s on 8 vCPUs (Intel Xeon).", "r²SCAN+rVV10 points that relax a cluster, with the search for lower states, in the DFT code, 2 runs (54 atoms): 327 to 1,602 s each on 16 vCPUs (AMD EPYC, Intel Xeon).", "PBEsol points that relax a cluster, with the search for lower states, in the DFT code, 2 runs (54 atoms): 223 to 267 s each on 16 vCPUs (AMD EPYC).", "rev-vdW-DF2 points that relax a cluster, with the search for lower states, in the DFT code, 2 runs (54 atoms): 288 to 913 s each on 16 vCPUs (Intel Xeon).", "HSE06+D3(BJ) single point of a cluster on its slab, with the search for lower states, in the DFT code, 2 runs (54 atoms): 2,347 to 3,619 s each on 32 vCPUs (AMD EPYC, Intel Xeon).", "r²SCAN+rVV10 single points of a cluster lifted off its slab, with the search for lower states, in the DFT code, 2 runs (6 atoms): 1,161 to 2,894 s each on 8 vCPUs (Intel Xeon)."]}